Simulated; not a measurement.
{"material": "C2/m Ga₂O₃(100) on C2/c SrAl₄O₇(100)", "family": "junctions of semiconductors and insulators", "design": {"substrate": "SrAl4O7", "film": "Ga2O3", "fit": 1}, "method": "One abrupt interface between two stoichiometric slabs in vacuum, at 0 K, with the film strained to the substrate. Each crystal was relaxed beforehand in r²SCAN+rVV10 in VASP. The learned potential PET-MAD ranked its faces and endings, and with D3 chose the arrangement, and but for a ferromagnet set the film's thinning and inner displacements and each slab's far face, which DFT holds as they are. r²SCAN+rVV10 in our DFT code (PAW, 480 eV, dipole correction) relaxed up to 6 Å on each side of the interface, and the same atoms of each slab alone, for up to three pairs of endings. The values are those of the pair with the highest work of separation less what its two cuts cost in the potential. Band edges are those of the unstrained bulk crystals in HSE06, plus any spin–orbit shift from r²SCAN in VASP, lined up by the atoms' potentials in each slab's middle, and followed to the interface along any field there.", "check_against_measurements": {"summary": "The valence offsets were compared with published measurements on 103 pairs, whatever face was measured, and the conduction offsets on 40, many of them derived from measured gaps. They were 0.91 and 0.93 eV off (root mean square). Half of the valence offsets were within 0.38 eV, but 19 missed by over 1 eV, and the worst by 3.9 eV. Sorted afterwards, those with a face that is said to be made neutral by a partly filled plane, or with a warning of a field, did no better than predicting no change, and those with a gap of over 6 eV were about 1.2 eV off. The work and the dipole are unchecked. About a fifth of the library was added after this comparison: most of its magnets, ordered alloys and semimetals, every crystal of over 24 atoms, and those with Pr, Nd or a noble gas.", "properties": {"valence offset": {"bar": "missed, with a mean error in a change of 0.92 eV, against a bar of 0.35 and 1.76 for predicting no change", "least_change_taken_as_resolved": "0.95 eV"}, "conduction offset": {"bar": "missed, with a mean error in a change of 0.70 eV, against a bar of 0.35 and 1.42 for predicting no change", "least_change_taken_as_resolved": "0.95 eV"}}}, "known_limit": "An outer plane is only partly filled on SrAl₄O₇(100) (which keeps SrO of a plane of Sr₂O₂). Such a face's bare levels may be far from a real surface's, and so may the line-up where the crystals hardly bond. The comparison with measurements didn't count these among its partly filled polar planes. Our DFT code often warns that a k-mesh, which is shifted off Γ, lacks the crystal's symmetry. For 107 bulk crystals with that warning, the HSE06 gaps were within 0.1 eV of VASP's. Its effect on the slabs is untested.", "warnings": ["Nothing tests whether the two crystals would react, or whether this interface could be grown. Other faces, endings or oxygen contents can give very different values."], "substrate": {"formula": "SrAl4O7", "space_group": "C2/c", "lattice_lengths_A": [13.008, 9.011, 5.534], "face": "(100)", "cells_in_the_ending": 1, "outer_planes_before_relaxing": "SrO, Al₂O₄ at 1.5 Å, Al₂O₂ at 2.2 Å", "hse06_gap_eV": 5.59, "spin_orbit_coupling_included": true, "bare_ionisation_energy_eV": 6.32, "bare_electron_affinity_eV": 0.73}, "film": {"formula": "Ga2O3", "space_group": "C2/m", "lattice_lengths_A": [12.235, 3.04, 5.807], "face": "(100)", "cells_in_the_ending": 1, "outer_planes_before_relaxing": "GaO₂, Ga at 1.0 Å, O₂ at 2.1 Å", "hse06_gap_eV": 4.17, "spin_orbit_coupling_included": true, "bare_ionisation_energy_eV": 8.24, "bare_electron_affinity_eV": 4.07}, "fit": "3 cells of Ga₂O₃(100) on 1 of SrAl₄O₇(100), with [001] along [001], in 49.9 Å² and 192 atoms; the film is strained by −1.2% and −4.7% in the plane and +3.7% along its normal", "values": {"valence_offset_eV": -0.89, "conduction_offset_eV": -2.31, "work_of_separation_J_per_m2": 0.78, "shortest_distance_across_A": 1.94, "interface_dipole_eV": 1.03, "alignment": "staggered (type II), with the lower conduction edge in Ga₂O₃ and the higher valence edge in SrAl₄O₇"}, "standard_errors": {}, "definitions": {"valence_offset_eV": "The film's valence edge less the substrate's.", "conduction_offset_eV": "The film's conduction edge less the substrate's.", "work_of_separation_J_per_m2": "The energy to part the interface into two relaxed slabs, with the film still strained.", "shortest_distance_across_A": "The shortest distance between an atom of the substrate and one of the film.", "interface_dipole_eV": "How far joining raises the film's levels against the substrate's, from where a common vacuum level puts them."}, "search": ["the learned potential PET-MAD, with D3's dispersion, relaxed 32 placings, and has a work of separation of 0.80 J/m² for this one", "SrAl₄O₇ ends, before relaxing and in one cell of its face, in SrO, Al₂O₄ at 1.5 Å, Al₂O₂ at 2.2 Å", "Ga₂O₃ ends, before relaxing and in one cell of its face, in GaO₂, Ga at 1.0 Å, O₂ at 2.1 Å"], "other_endings": [], "bonding": "shortest distance across 1.94 Å (Ga–O, the film's atom first); contacts within 1.17 times their covalent radii and 0.7 Å of both atoms' shortest: Ga–O 2.0 per nm² at 1.94 Å, O–Sr 4.0 per nm² at 2.54–2.95 Å, Ga–Sr 2.0 per nm² at 3.19 Å", "structure": {"cell_A": [[5.534, 0.0, 0.0], [0.0, 9.011, 0.0], [0.0, 0.0, 56.0]], "symbols": "Sr O O O Al Al O O Al Al O O O O Al Al O O Al Al O O Sr Sr O O O O Al Al O O Al Al O O O O Al Al O O Al Al O O Sr Sr O O O O Al Al O O Al Al O O O O Al Al O O Al Al O O Sr O O O Ga Ga O O Ga Ga O O O O Ga Ga O O Ga Ga O O O O Ga Ga O O Ga Ga O O O O Ga Ga O O Ga Ga O O O O Ga Ga O O Ga Ga O O O O Ga Ga O O Ga Ga O O O O Ga Ga O O Ga Ga O O O O Ga Ga O O Ga Ga O O O O Ga Ga O O Ga Ga O O O O Ga Ga O O Ga Ga O O O O Ga Ga O O Ga Ga O O O O Ga Ga O O Ga Ga O O", "substrate_atoms": 72, "positions_from_the_learned_potential_A": [[4.38, 6.59, 6.96], [3.36, 8.81, 6.67], [0.37, 4.99, 7.8], [3.28, 4.5, 7.63], [2.05, 8.6, 7.93], [4.4, 0.75, 7.77], [2.35, 6.95, 8.28], [5.16, 2.24, 7.64], [1.94, 5.26, 8.42], [4.73, 3.77, 8.25], [0.23, 8.62, 8.39], [2.95, 0.81, 8.85], [1.82, 4.8, 10.13], [4.58, 3.91, 10.09], [0.21, 8.2, 10.27], [2.98, 0.79, 10.58], [5.22, 6.61, 10.75], [2.55, 2.28, 11.29], [0.23, 4.98, 10.94], [3.04, 3.9, 11.02], [1.74, 8.63, 10.99], [4.57, 0.25, 11.02], [0.55, 1.71, 12.51], [3.32, 7.3, 12.51], [0.55, 4.28, 12.51], [3.32, 4.73, 12.51], [2.1, 0.35, 14.0], [4.87, 8.66, 14.0], [3.67, 3.97, 14.03], [0.91, 5.04, 14.03], [4.22, 2.34, 14.08], [1.45, 6.68, 14.08], [3.67, 0.78, 14.62], [0.91, 8.23, 14.62], [2.08, 4.0, 14.89], [4.85, 5.01, 14.89], [3.58, 0.5, 16.39], [0.81, 8.51, 16.39], [1.99, 3.72, 16.66], [4.76, 5.29, 16.66], [1.45, 2.17, 17.2], [4.22, 6.84, 17.2], [1.99, 0.54, 17.24], [4.76, 8.47, 17.24], [3.56, 4.16, 17.28], [0.8, 4.86, 17.28], [2.35, 6.22, 18.76], [5.12, 2.79, 18.76], [2.35, 8.78, 18.76], [5.12, 0.23, 18.76], [3.97, 4.88, 20.29], [1.14, 4.25, 20.25], [5.41, 8.53, 20.34], [2.6, 0.6, 20.26], [0.47, 6.91, 20.51], [3.15, 2.21, 20.05], [5.51, 5.33, 21.01], [2.72, 3.72, 20.72], [3.8, 8.64, 21.13], [1.04, 0.62, 21.15], [5.51, 4.95, 22.92], [2.75, 3.79, 22.45], [3.66, 8.25, 22.88], [0.89, 0.76, 22.98], [3.28, 6.58, 23.14], [0.49, 2.31, 23.56], [3.71, 4.94, 23.4], [1.32, 3.76, 23.53], [5.25, 8.57, 23.41], [2.35, 0.05, 23.61], [1.11, 6.99, 24.39], [2.47, 4.55, 24.7], [2.86, 1.44, 49.33], [5.31, 1.44, 49.31], [4.08, 2.95, 49.06], [1.32, 1.44, 48.31], [1.33, 2.95, 47.23], [4.06, 2.95, 47.15], [4.08, 1.44, 46.12], [1.24, 8.95, 45.25], [0.07, 1.44, 45.15], [2.6, 1.44, 45.06], [1.48, 2.95, 43.2], [4.02, 8.94, 43.09], [2.85, 1.43, 43.04], [0.0, 2.94, 42.09], [0.02, 1.44, 41.03], [2.69, 1.43, 41.08], [2.71, 2.94, 40.03], [5.4, 1.45, 39.07], [4.22, 2.95, 39.03], [1.23, 2.93, 38.91], [0.09, 1.45, 37.04], [2.63, 1.43, 36.93], [1.46, 2.93, 36.88], [4.15, 1.44, 35.93], [4.16, 2.94, 34.87], [1.3, 2.94, 34.92], [1.32, 1.43, 33.86], [4.01, 8.96, 32.91], [2.83, 1.45, 32.86], [5.38, 1.42, 32.75], [4.25, 2.94, 30.86], [1.26, 8.95, 30.82], [0.09, 1.45, 30.72], [2.78, 2.96, 29.74], [2.8, 1.41, 28.77], [5.53, 1.43, 28.74], [5.51, 2.91, 27.64], [2.78, 1.42, 26.85], [1.51, 2.87, 26.66], [4.01, 2.91, 26.59], [2.86, 7.45, 49.33], [5.31, 7.45, 49.31], [4.08, 8.95, 49.06], [1.32, 7.45, 48.31], [1.33, 8.95, 47.23], [4.06, 8.95, 47.15], [4.08, 7.45, 46.12], [1.24, 5.95, 45.25], [0.07, 7.45, 45.15], [2.6, 7.45, 45.06], [1.48, 8.96, 43.2], [4.02, 5.93, 43.09], [2.85, 7.44, 43.04], [0.0, 8.95, 42.09], [0.02, 7.45, 41.03], [2.69, 7.44, 41.08], [2.71, 8.94, 40.03], [5.4, 7.46, 39.07], [4.22, 8.96, 39.03], [1.23, 8.93, 38.91], [0.09, 7.46, 37.04], [2.63, 7.43, 36.93], [1.46, 8.94, 36.88], [4.15, 7.45, 35.93], [4.16, 8.95, 34.87], [1.3, 8.94, 34.92], [1.32, 7.44, 33.86], [4.01, 5.96, 32.91], [2.83, 7.46, 32.86], [5.38, 7.43, 32.75], [4.28, 8.95, 30.91], [1.26, 5.92, 30.78], [0.09, 7.44, 30.74], [2.78, 8.97, 29.87], [2.81, 7.45, 28.86], [5.52, 7.46, 28.76], [0.04, 8.95, 27.68], [2.88, 7.46, 27.01], [1.56, 8.88, 26.62], [4.05, 8.94, 26.65], [2.86, 4.45, 49.33], [5.31, 4.45, 49.31], [4.08, 5.95, 49.06], [1.32, 4.45, 48.31], [1.33, 5.95, 47.23], [4.06, 5.95, 47.15], [4.08, 4.45, 46.12], [1.24, 2.95, 45.25], [0.07, 4.45, 45.15], [2.6, 4.45, 45.06], [1.48, 5.96, 43.2], [4.02, 2.93, 43.09], [2.85, 4.43, 43.04], [0.0, 5.95, 42.09], [0.02, 4.45, 41.03], [2.69, 4.44, 41.08], [2.71, 5.94, 40.03], [5.4, 4.45, 39.07], [4.22, 5.96, 39.03], [1.23, 5.93, 38.91], [0.09, 4.46, 37.04], [2.63, 4.43, 36.93], [1.46, 5.93, 36.88], [4.15, 4.45, 35.93], [4.16, 5.95, 34.87], [1.3, 5.94, 34.92], [1.32, 4.44, 33.86], [4.01, 2.95, 32.91], [2.83, 4.46, 32.86], [5.38, 4.43, 32.75], [4.26, 5.93, 30.89], [1.28, 2.94, 30.76], [0.08, 4.42, 30.72], [2.78, 5.89, 29.81], [2.8, 4.46, 28.67], [5.52, 4.41, 28.73], [5.53, 5.94, 27.73], [2.75, 4.42, 26.63], [1.53, 6.05, 26.7], [4.08, 5.99, 26.57]], "relaxed_positions_A": [[4.38, 6.59, 6.96], [3.36, 8.81, 6.67], [0.37, 4.99, 7.8], [3.28, 4.5, 7.63], [2.05, 8.6, 7.93], [4.4, 0.75, 7.77], [2.35, 6.95, 8.28], [5.16, 2.24, 7.64], [1.94, 5.26, 8.42], [4.73, 3.77, 8.25], [0.23, 8.62, 8.39], [2.95, 0.81, 8.85], [1.82, 4.8, 10.13], [4.58, 3.91, 10.09], [0.21, 8.2, 10.27], [2.98, 0.79, 10.58], [5.22, 6.61, 10.75], [2.55, 2.28, 11.29], [0.23, 4.98, 10.94], [3.04, 3.9, 11.02], [1.74, 8.63, 10.99], [4.57, 0.25, 11.02], [0.55, 1.71, 12.51], [3.32, 7.3, 12.51], [0.55, 4.28, 12.51], [3.32, 4.73, 12.51], [2.1, 0.35, 14.0], [4.87, 8.66, 14.0], [3.67, 3.97, 14.03], [0.91, 5.04, 14.03], [4.22, 2.34, 14.08], [1.45, 6.68, 14.08], [3.67, 0.78, 14.62], [0.91, 8.23, 14.62], [2.08, 4.0, 14.89], [4.85, 5.01, 14.89], [3.58, 0.5, 16.39], [0.81, 8.51, 16.39], [1.99, 3.72, 16.66], [4.76, 5.29, 16.66], [1.45, 2.17, 17.2], [4.22, 6.84, 17.2], [1.99, 0.54, 17.24], [4.76, 8.47, 17.24], [3.56, 4.16, 17.28], [0.8, 4.86, 17.28], [2.35, 6.22, 18.76], [5.12, 2.79, 18.76], [2.35, 8.78, 18.76], [5.12, 0.23, 18.76], [3.97, 4.89, 20.31], [1.14, 4.26, 20.26], [5.41, 8.54, 20.34], [2.6, 0.6, 20.26], [0.47, 6.91, 20.52], [3.16, 2.21, 20.06], [5.51, 5.33, 21.0], [2.72, 3.72, 20.73], [3.8, 8.64, 21.13], [1.04, 0.63, 21.16], [5.5, 4.95, 22.92], [2.74, 3.79, 22.46], [3.66, 8.26, 22.88], [0.89, 0.77, 22.99], [3.28, 6.58, 23.15], [0.48, 2.31, 23.57], [3.7, 4.95, 23.39], [1.31, 3.75, 23.53], [5.25, 8.58, 23.42], [2.35, 0.07, 23.62], [1.12, 7.0, 24.39], [2.47, 4.55, 24.7], [2.85, 1.44, 49.33], [5.31, 1.44, 49.31], [4.08, 2.94, 49.06], [1.32, 1.44, 48.31], [1.33, 2.94, 47.23], [4.05, 2.94, 47.15], [4.08, 1.44, 46.12], [1.24, 8.95, 45.25], [0.06, 1.44, 45.15], [2.59, 1.44, 45.06], [1.47, 2.95, 43.2], [4.02, 8.93, 43.09], [2.84, 1.42, 43.04], [-0.0, 2.94, 42.09], [0.01, 1.44, 41.03], [2.69, 1.43, 41.08], [2.7, 2.93, 40.03], [5.39, 1.44, 39.07], [4.21, 2.95, 39.03], [1.23, 2.92, 38.91], [0.08, 1.45, 37.04], [2.63, 1.42, 36.93], [1.45, 2.92, 36.88], [4.14, 1.44, 35.93], [4.16, 2.94, 34.87], [1.3, 2.93, 34.92], [1.31, 1.43, 33.86], [4.0, 8.95, 32.91], [2.83, 1.45, 32.86], [5.37, 1.42, 32.75], [4.25, 2.94, 30.87], [1.25, 8.95, 30.82], [0.09, 1.44, 30.72], [2.77, 2.96, 29.73], [2.79, 1.41, 28.76], [5.52, 1.43, 28.75], [5.51, 2.92, 27.65], [2.78, 1.42, 26.83], [1.51, 2.87, 26.67], [4.01, 2.91, 26.6], [2.85, 7.45, 49.33], [5.31, 7.45, 49.31], [4.08, 8.95, 49.06], [1.32, 7.45, 48.31], [1.33, 8.95, 47.23], [4.05, 8.95, 47.15], [4.08, 7.45, 46.12], [1.24, 5.94, 45.25], [0.06, 7.45, 45.15], [2.59, 7.45, 45.06], [1.47, 8.96, 43.2], [4.02, 5.93, 43.09], [2.84, 7.43, 43.04], [-0.0, 8.95, 42.09], [0.01, 7.45, 41.03], [2.69, 7.44, 41.08], [2.7, 8.94, 40.03], [5.39, 7.45, 39.07], [4.21, 8.96, 39.03], [1.23, 8.93, 38.91], [0.08, 7.45, 37.04], [2.63, 7.43, 36.93], [1.45, 8.93, 36.88], [4.14, 7.44, 35.93], [4.16, 8.95, 34.87], [1.3, 8.94, 34.92], [1.31, 7.44, 33.86], [4.0, 5.95, 32.91], [2.83, 7.45, 32.86], [5.37, 7.43, 32.75], [4.27, 8.95, 30.91], [1.25, 5.92, 30.78], [0.09, 7.44, 30.73], [2.78, 8.97, 29.86], [2.81, 7.44, 28.86], [5.51, 7.46, 28.77], [0.04, 8.95, 27.68], [2.87, 7.45, 27.01], [1.56, 8.87, 26.63], [4.04, 8.93, 26.66], [2.85, 4.44, 49.33], [5.31, 4.44, 49.31], [4.08, 5.94, 49.06], [1.32, 4.44, 48.31], [1.33, 5.95, 47.23], [4.05, 5.94, 47.15], [4.08, 4.44, 46.12], [1.24, 2.94, 45.25], [0.06, 4.44, 45.15], [2.59, 4.44, 45.06], [1.47, 5.95, 43.2], [4.02, 2.92, 43.09], [2.84, 4.43, 43.04], [-0.0, 5.94, 42.09], [0.01, 4.44, 41.03], [2.69, 4.43, 41.08], [2.7, 5.94, 40.03], [5.39, 4.45, 39.07], [4.21, 5.95, 39.03], [1.23, 5.93, 38.91], [0.08, 4.45, 37.04], [2.63, 4.42, 36.93], [1.45, 5.93, 36.88], [4.14, 4.44, 35.93], [4.16, 5.94, 34.87], [1.3, 5.94, 34.92], [1.31, 4.43, 33.86], [4.0, 2.95, 32.91], [2.83, 4.45, 32.86], [5.37, 4.42, 32.75], [4.26, 5.92, 30.89], [1.28, 2.94, 30.76], [0.08, 4.42, 30.72], [2.77, 5.88, 29.81], [2.79, 4.45, 28.67], [5.51, 4.41, 28.74], [5.53, 5.94, 27.74], [2.74, 4.42, 26.62], [1.52, 6.04, 26.71], [4.07, 5.98, 26.58]], "largest_force_eV_per_A": 0.066}, "run_times": ["structure search with the learned potential PET-MAD and D3 (192 atoms): 616 s on 16 vCPUs (AMD EPYC).", "r²SCAN+rVV10 potentials and edges of a bulk crystal in our DFT code, 2 runs (10 to 24 atoms): 6 s each on 16 vCPUs (AMD EPYC).", "HSE06 band edges of a bulk crystal in our DFT code, 2 runs (10 to 24 atoms): 10 to 15 s each on 16 vCPUs (AMD EPYC).", "r²SCAN+rVV10 relaxation of a slab in our DFT code, 3 runs (72 to 192 atoms): 39 to 347 s each on 16 vCPUs (AMD EPYC).", "r²SCAN+rVV10 single point of a slab in our DFT code, 3 runs (72 to 192 atoms): 38 to 262 s each on 16 vCPUs (AMD EPYC)."]}